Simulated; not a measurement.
{"property": "nucleation of a metal on a surface: a small cluster, flat against heaped", "metal": "Cu", "atoms": 3, "substrate": "bare Si₀.₅Ge₀.₅(100), with buckled dimers (p(2×2))", "series": ["Cu clusters on bare Si₀.₅Ge₀.₅(100), with buckled dimers (p(2×2)), by the number of atoms", "Clusters of 3 atoms on bare Si₀.₅Ge₀.₅(100), with buckled dimers (p(2×2)), by the metal", "Clusters of 3 Cu atoms, by the substrate"], "slab": "The slab was cut from the bulk crystal, with 7 atomic layers and an H-capped back. The lowest 2 layers and their H are held. Its cell has 72 atoms. The alloy is one random arrangement, with each layer half Ge and every dimer Si–Ge, whereas Ge gathers at a real face.", "method": "Plane-wave PAW DFT, with a dipole correction, a 2×2 k-mesh shifted off Γ and 0.03 eV of Gaussian smearing, from which the energies are extrapolated to none. r²SCAN+rVV10 (cutoff 510 eV) chose the structures. PBEsol (510 eV) and rev-vdW-DF2 (510 eV) relaxed those again wherever they give a value, with no wider search. All are on r²SCAN+rVV10's lattice. In the DFT code each final energy had a search for lower electronic states with collinear spins, which doesn't try every magnetic order. There is no spin–orbit, zero-point or thermal term, and no vibrations were calculated. The free atom is in each method's lowest state, which needn't be the real atom's.", "search": "The learned potentials PET-MAD-S v1.6.0 and PET-OMat-S v1.0.0 (with D3) and a third one relaxed 410 random, grown and altered starts, and any that split or came within 4.3 Å of its periodic image was dropped. r²SCAN+rVV10 at 450 eV on a 1×1 k-mesh shifted off Γ began to relax 21 of their low structures, and went on with 5, of which 3 had the full settings. A potential also chose some of the relaxations' steps, but every structure here ends on DFT's own forces (at most 0.06 eV/Å, or 0.08 in the other relaxed methods).", "definitions": "A cluster is heaped if an atom sits on top of others, or stands over 1.2 Å above one and clearly further from the slab, so an upright one counts. Any other is called flat, and can be tilted, puckered or even three-dimensional. Either may be a saddle. One under which a bond of the slab has parted counts apart, as reacted. Reactions, alloying and defects weren't searched for. But for their difference, the energies are of the lower of flat and heaped, and a positive binding is a gain.", "known_errors": "This method missed our own marks against measurements. In r²SCAN+rVV10, dimers' binding on metals had a median error of 47% (0.09 eV; always guessing the measured median gives 34%), too strong in 6 of 14, with the right sign in 10 of 11 changes over 0.1 eV. Lone atoms' binding, nearly all on metals, had a median error of 26% (0.53 eV; always guessing the measured median gives 15%), too strong in 21 of 26, with the right sign in 48 of 62 changes over 0.1 eV. Whether the flat cluster of six is the lower gave the observed wetting in 50 of 59 pairs, and wrongly said 'wets' in 9 and 'does not wet' in 0, while guessing that metals alone are wetted gets 50. No nitride, silica or passivated face was among these. A search of twice the effort from another seed, on 25 random pairs of this sort, ended over 0.1 eV lower for 8 of 129 structures and as much higher for 1 (by at most 1.2 eV, or 11% of that one's binding against free atoms). It found 6 forms that the first hadn't, and missed 3. With a denser mesh (and a metal one layer thicker) or a wider sheet, the binding per atom of 12 clusters of four against free atoms moved by at most 0.09 eV (2%). Heaped less flat moved by at most 0.11 eV (10% of its mean size), but for one case whose new search missed the lowest heap, by 2.0 eV.", "doubts": ["Some of these results are doubtful; see the notes after them."], "note": "Its heaped form reaches 2.5 Å deeper than the flat one, into the surface or a hollow of it, and so isn't a mound on top.", "energies_eV": {"heaped less flat, for the whole cluster (positive if flat is lower)": {"r²SCAN+rVV10": 0.1, "PBEsol": -0.03, "rev-vdW-DF2": 0.13}, "binding per atom, against lone adatoms": {"r²SCAN+rVV10": 0.37, "PBEsol": 0.44, "rev-vdW-DF2": 0.47}, "binding of the last atom, against a lone adatom": {"r²SCAN+rVV10": 0.59, "PBEsol": 0.57, "rev-vdW-DF2": 0.55}, "energy per atom over the bulk metal": {"r²SCAN+rVV10": 0.68, "PBEsol": 0.71, "rev-vdW-DF2": 0.66}, "binding per atom, against free atoms": {"r²SCAN+rVV10": 3.45, "PBEsol": 3.37, "rev-vdW-DF2": 2.94}}, "agreement_on_the_sign": {"heaped less flat, for the whole cluster (positive if flat is lower)": "too close to tell, as a value is within 0.05 eV of zero", "binding per atom, against lone adatoms": "all 3 methods agree"}, "structures_in_r²SCAN+rVV10": {"surface_cell_ang": [[11.07, 0.0], [0.0, 11.07]], "flat": {"shape": "planar", "raised_atoms": 0, "distances_between_neighbours_ang": [2.37, 2.42, 2.62], "each_atom's_nearest_in_the_slab_ang": ["Ge 2.34, Si 2.36, Si 2.45", "Si 2.28, Ge 2.45, Si 2.46", "Si 2.45, Ge 2.53"], "heights_over_the_clean_slab's_highest_atom_but_H_ang": [0.53, 0.51, 0.38], "largest_move_of_a_slab_atom_but_H_ang": 0.81, "bader_charge_e": 0.14, "atoms'_Hirshfeld_moments_muB": [0.0, 0.0, 0.0], "moment_of_the_cell_muB": 1.0, "highest_filled_and_lowest_empty_level_on_the_mesh_from_the_vacuum_eV": [-5.01, -4.42], "binding_within_the_cluster_lifted_off_and_frozen_eV": 3.78, "binding_of_that_frozen_cluster_to_the_slab_eV": 6.58, "distance_to_its_periodic_image_ang": 8.7, "atoms_from_its_middle_ang": ["Cu -1.39 0.45 0.06", "Cu 0.46 -1.41 0.04", "Cu 0.92 0.96 -0.10"], "nearest_slab_atoms_ang": ["Si 0.01 -3.47 -0.84", "Ge -3.56 0.06 -0.73", "Si -0.79 2.57 -0.79", "Si -1.82 1.04 -2.28", "Ge 2.67 -0.74 -0.79", "Si 1.08 -1.87 -2.30", "Ge 0.94 3.68 -2.02"]}, "heaped": {"shape": "planar", "raised_atoms": 1, "distances_between_neighbours_ang": [2.43, 2.6], "each_atom's_nearest_in_the_slab_ang": ["Si 2.26, Ge 2.32, Si 2.43", "Si 2.46, Ge 2.46", "Si 2.34, Si 2.39, Si 2.41, Si 2.42, Ge 2.44, Si 2.48"], "heights_over_the_clean_slab's_highest_atom_but_H_ang": [0.6, 0.36, -2.1], "largest_move_of_a_slab_atom_but_H_ang": 0.79, "bader_charge_e": 0.05, "atoms'_Hirshfeld_moments_muB": [0.0, 0.0, 0.0], "moment_of_the_cell_muB": 1.0, "highest_filled_and_lowest_empty_level_on_the_mesh_from_the_vacuum_eV": [-5.03, -4.38], "binding_within_the_cluster_lifted_off_and_frozen_eV": 3.27, "binding_of_that_frozen_cluster_to_the_slab_eV": 6.99, "distance_to_its_periodic_image_ang": 8.7, "atoms_from_its_middle_ang": ["Cu 1.44 0.28 0.98", "Cu -0.97 0.18 0.74", "Cu -0.47 -0.46 -1.72"], "nearest_slab_atoms_ang": ["Si 0.59 -1.59 0.04", "Ge 3.51 1.05 0.25", "Si 1.83 0.10 -1.41", "Si -1.08 0.14 -3.97", "Si 0.38 1.60 -2.65", "Ge -2.58 -1.35 -2.56", "Ge -2.71 1.85 0.24", "Si -1.14 -2.79 -1.17"]}}, "lone_adatom": {"binding_against_the_free_atom_eV": {"r²SCAN+rVV10": 3.08, "PBEsol": 2.92, "rev-vdW-DF2": 2.46}, "in_r²SCAN+rVV10": {"each_atom's_nearest_in_the_slab_ang": ["Si 2.21, Ge 2.31, Si 2.46"], "heights_over_the_clean_slab's_highest_atom_but_H_ang": [0.69], "largest_move_of_a_slab_atom_but_H_ang": 0.65, "bader_charge_e": -0.01, "atoms'_Hirshfeld_moments_muB": [0.0], "moment_of_the_cell_muB": 1.0, "highest_filled_and_lowest_empty_level_on_the_mesh_from_the_vacuum_eV": [-5.02, -4.52]}}, "free_atom's_unpaired_electrons": {"r²SCAN+rVV10": 1.0, "PBEsol": 1.0, "rev-vdW-DF2": 1.0, "HSE06+D3(BJ)": 1.0}, "bulk_metal_cohesive_energy_eV": {"r²SCAN+rVV10": 4.14, "PBEsol": 4.08, "rev-vdW-DF2": 3.6}, "clean_slab_in_r²SCAN+rVV10": {"band_edges_from_the_vacuum_on_a_2x2_mesh_through_Gamma_eV": [-5.27, -4.82]}, "other_runs": "Those of the lone adatom, the clean slab and the other references are in this pair's record of two atoms, and each smaller cluster's in its own.", "notes_on_the_results": {"doubts": ["An atom of the heaped cluster of 2 lies 2.0 Å below the slab's highest atom but H, and so in the surface or a hollow of it.", "Under the heaped cluster, a slab atom over 4.5 Å away moved by 0.6 Å, so its energy may include a change of the surface itself.", "An atom of the heaped cluster lies 2.1 Å below the slab's highest atom but H, and so in the surface or a hollow of it.", "The program questioned the state or energy of the flat cluster of 2 in HSE06+D3(BJ) (dispersion_reference_change), the heaped cluster of 2 in HSE06+D3(BJ) (dispersion_reference_change) and the clean slab in HSE06+D3(BJ) (dispersion_reference_change)."]}, "run_times": ["relaxations with a learned potential, and not DFT, 4 runs (75 atoms): 1 to 16 s each on one shared H100.", "search for a cluster's structures on the learned potential PET-MAD-S v1.6.0 (75 atoms): 539 s on 8 vCPUs (AMD EPYC).", "search for a cluster's structures on the learned potential PET-OMat-S v1.0.0 (75 atoms): 402 s on 8 vCPUs (AMD EPYC).", "r²SCAN+rVV10 points of a first look at a cluster, in the DFT code, 12 runs (75 atoms): 71 to 332 s each on 8 vCPUs (AMD EPYC, AMD EPYC 9755, Intel Xeon).", "r²SCAN+rVV10 points of a first look at a cluster (first steps chosen on PET-MAD-S v1.6.0, corrected to them), in the DFT code, 4 runs (75 atoms): 97 to 243 s each on 8 vCPUs (AMD EPYC, AMD EPYC 9755, Intel Xeon).", "r²SCAN+rVV10 points of a first look at a cluster (first steps chosen on PET-OMat-S v1.0.0, corrected to them), in the DFT code, 5 runs (75 atoms): 98 to 291 s each on 8 vCPUs (AMD EPYC 9755, Intel Xeon).", "r²SCAN+rVV10 points that relax a cluster (first steps chosen on PET-OMat-S v1.0.0, corrected to them), in the DFT code, 3 runs (75 atoms): 101 to 153 s each on 8 vCPUs (AMD EPYC, AMD EPYC 9755).", "r²SCAN+rVV10 points that relax a cluster, in the DFT code, 2 runs (75 atoms): 74 to 159 s each on 8 vCPUs (AMD EPYC 9755, Intel Xeon).", "r²SCAN+rVV10 points that relax a cluster, with the search for lower states (first steps chosen on PET-OMat-S v1.0.0, corrected to them), in the DFT code, 2 runs (75 atoms): 273 to 554 s each on 16 vCPUs (AMD EPYC).", "r²SCAN+rVV10 points that relax a cluster, with the search for lower states, in the DFT code (75 atoms): 291 s on 16 vCPUs (AMD EPYC).", "PBEsol points that relax a cluster, with the search for lower states (first steps chosen on PET-OMat-S v1.0.0, corrected to them), in the DFT code, 2 runs (75 atoms): 152 to 276 s each on 16 vCPUs (AMD EPYC).", "rev-vdW-DF2 points that relax a cluster, with the search for lower states (first steps chosen on PET-OMat-S v1.0.0, corrected to them), in the DFT code, 2 runs (75 atoms): 189 to 278 s each on 16 vCPUs (AMD EPYC, AMD EPYC 9755).", "r²SCAN+rVV10 single points of a cluster lifted off its slab, with the search for lower states, in the DFT code, 2 runs (3 atoms): 43 to 88 s each on 8 vCPUs (AMD EPYC, Intel Xeon)."]}